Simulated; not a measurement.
{"title": "Ordered monolayers of R–PO(OH)₂ (R = 1H,1H,2H,2H-perfluorohexyl) on bare AlN(10-10)", "method": "Plane-wave PAW DFT in VASP 6.6.1, at 0 K with no vibrations. rev-vdW-DF2 relaxed the structures, and r²SCAN+rVV10, optB88-vdW and BEEF-vdW are single points on those. The three vdW-DFs use VASP's recommended PAW datasets at 500 eV, and r²SCAN+rVV10 harder ones at 600 eV. The single points have real-space projectors, a dipole correction and on a metal a finer mesh of k-points than the relaxations. Smearing is Gaussian, of 0.15 eV on a metal and otherwise 0.03, and energies are extrapolated to none. At each density, rigid molecules with extended chains were packed from random starts, the learned potential PET-MAD-S with D3 relaxed and varied the best of those, and DFT relaxed the lowest few. The free molecule is the lowest of up to four conformers, with its chain extended. A second search on the potential began from the lowest arrangements of the heads and their protons that it had found with ethyl tails.", "known_errors": "This kind of calculation missed our marks against measured monolayers, each of which was compared at its measured density, or else at the one with the lowest energy per molecule. For 33 layers the change of work function was off by 0.5 to 0.6 eV (69 to 87%, by the functional), mostly too negative, which is about as poor as guessing one value. Only 8 of those were measured from a clean face, and there rev-vdW-DF2 was off by 0.4 eV (56%). The tilts of 22 were off by 23° (109%), mostly too large. The thicknesses of 13 were off by 18%, and the densities of 18 by 19%, both mostly too small. The energies are unchecked. A second, harder search of 55 random layers found a packing over 0.1 eV lower for 3 of them, by up to 0.3 eV (16%). It moved their changes of work function, which depend strongly on the packing, by about 0.14 eV (12%) on average, and by up to 1.6 eV. Finer k-points moved 16 layers' energies by at most 0.02 eV (0.3% on average). The layer is a perfect crystal with at most three molecules in its cell, on a flat face. So small a cell can space the heads unevenly, which overstates a layer's crowding. A real layer has disordered chains, domains and pinholes, and may rebuild the face, as thiolates do on Cu, Ag and Au by binding adatoms. The search started from the stated form of the head, with acidic protons free to move, so another form may be lower. No barrier to forming the layer, or to its falling apart, was calculated. The energies leave out the entropy that a gas loses on binding, and any solvent, so they don't by themselves say which density forms. ", "face": {"name": "bare AlN(10-10)", "made": "The slab was cut from the bulk crystal, with 4 bilayers and a bare, relaxed back. The lowest 2 are held. It keeps the lattice constants of r²SCAN+rVV10, and was relaxed again in each layer's own cell."}, "molecule": {"formula": "C₆H₆F₉O₃P", "smiles": "OP(=O)(O)CCC(F)(F)C(F)(F)C(F)(F)C(F)(F)F", "R": "1H,1H,2H,2H-perfluorohexyl"}, "equation": "R–PO(OH)₂ → RPO₃H* + H*", "notation": "* marks what is on the face, and a negative energy is downhill from the clean face and the gas. The H* is on one of the face's anions. A tilt is from the face's normal, and the thickness runs from the clean face's highest atom to each molecule's highest, both other than H, and is averaged over the cell's molecules. The change of work function is that of the vacuum level over the face, against that under the slab. It leaves out band bending.", "layers": [{"molecules_per_nm²": 3.24, "area_per_molecule_Å²": 30.9, "molecules_in_the_cell": 1, "k_points": "3×3", "energy_of_the_equation_per_molecule_eV": {"rev-vdW-DF2": -6.99, "r²SCAN+rVV10": -7.48, "optB88-vdW": -7.45, "BEEF-vdW": -6.82}, "energy_per_area_in_rev-vdW-DF2_eV_per_nm²": -22.6, "change_of_work_function_eV": {"rev-vdW-DF2": 2.59, "r²SCAN+rVV10": 2.73, "optB88-vdW": 2.62, "BEEF-vdW": 2.8}, "tilt_of_each_tail_degrees": [42], "thickness_Å": 9.8, "gauche_bonds_within_the_cell's_tails": 0, "each_molecule's_bonds_to_the_face_Å": ["O–Al 1.75, O–Al 1.76"], "packings_relaxed_with_the_potential": 234, "DFT's_other_packings_above_it_eV_per_molecule": [0.02, 0.15], "notes_on_the_results": {"doubts": ["Protons moved as it relaxed. In each cell the molecules have given 2 to the face, where by the equation they give 1. The values are of the relaxed structure."]}}, {"molecules_per_nm²": 2.59, "area_per_molecule_Å²": 38.6, "molecules_in_the_cell": 2, "k_points": "2×2", "energy_of_the_equation_per_molecule_eV": {"rev-vdW-DF2": -6.84, "r²SCAN+rVV10": -7.33, "optB88-vdW": -7.27, "BEEF-vdW": -6.59}, "energy_per_area_in_rev-vdW-DF2_eV_per_nm²": -17.7, "change_of_work_function_eV": {"rev-vdW-DF2": 2.17, "r²SCAN+rVV10": 2.29, "optB88-vdW": 2.2, "BEEF-vdW": 2.34}, "tilt_of_each_tail_degrees": [72, 46], "thickness_Å": 8.1, "gauche_bonds_within_the_cell's_tails": 1, "each_molecule's_bonds_to_the_face_Å": ["O–Al 1.76, O–Al 1.77", "O–Al 1.75, O–Al 1.76"], "packings_relaxed_with_the_potential": 480, "DFT's_other_packings_above_it_eV_per_molecule": [0.07, 0.1], "notes_on_the_results": {"doubts": ["Protons moved as it relaxed. In each cell the molecules have given 4 to the face, where by the equation they give 2. The values are of the relaxed structure."]}}, {"molecules_per_nm²": 2.16, "area_per_molecule_Å²": 46.3, "molecules_in_the_cell": 1, "k_points": "2×4", "energy_of_the_equation_per_molecule_eV": {"rev-vdW-DF2": -7.0, "r²SCAN+rVV10": -7.53, "optB88-vdW": -7.42, "BEEF-vdW": -6.74}, "energy_per_area_in_rev-vdW-DF2_eV_per_nm²": -15.1, "change_of_work_function_eV": {"rev-vdW-DF2": 1.27, "r²SCAN+rVV10": 1.36, "optB88-vdW": 1.29, "BEEF-vdW": 1.41}, "tilt_of_each_tail_degrees": [69], "thickness_Å": 7.8, "gauche_bonds_within_the_cell's_tails": 0, "each_molecule's_bonds_to_the_face_Å": ["O–Al 1.76, O–Al 1.77"], "packings_relaxed_with_the_potential": 240, "DFT's_other_packings_above_it_eV_per_molecule": [0.0, 0.21], "notes_on_the_results": {"doubts": ["Protons moved as it relaxed. In each cell the molecules have given 2 to the face, where by the equation they give 1. The values are of the relaxed structure."]}}], "between_the_densities": {"molecules_per_nm²_with_the_lowest_energy_per_molecule": {"rev-vdW-DF2": 2.16, "r²SCAN+rVV10": 2.16, "optB88-vdW": 3.24, "BEEF-vdW": 3.24}, "one_density_is_within_0.05_eV_of_the_lowest_in_every_method": true, "energy_of_each_added_molecule_eV": {"from 2.16 to 2.59 per nm²": {"rev-vdW-DF2": -6.0, "r²SCAN+rVV10": -6.3, "optB88-vdW": -6.5, "BEEF-vdW": -5.8}, "from 2.59 to 3.24 per nm²": {"rev-vdW-DF2": -7.6, "r²SCAN+rVV10": -8.1, "optB88-vdW": -8.2, "BEEF-vdW": -7.8}}, "note": "An added molecule's energy is a small difference between two layers, which magnifies their errors several times."}, "structure_of_one_layer": {"molecules_per_nm²": 3.24, "cell_Å": [[-5.08, 2.924, 0.0], [-0.395, -5.849, 0.0], [0.0, 0.0, 42.0]], "atoms_Å": ["Al -4.17 -2.07 1.20 held", "N -4.99 -0.53 1.00 held", "Al -3.90 0.72 1.76 held", "N -4.79 2.39 1.84 held", "Al -2.75 -1.44 3.68 held", "N -3.64 0.22 3.64 held", "Al -2.94 -4.38 4.51 held", "N -3.83 -2.71 4.53 held", "Al -1.37 -0.72 6.34", "N -2.27 0.95 6.33", "Al -1.57 -3.64 7.22", "N -2.47 -1.96 7.26", "Al -5.09 2.95 9.02", "N -1.30 -4.16 9.00", "Al -0.22 -2.93 9.95", "N -1.08 -1.25 9.89", "Al -1.43 -0.61 1.20 held", "N -2.26 0.93 1.00 held", "Al -1.56 -3.67 1.76 held", "N -2.45 -2.00 1.84 held", "Al -0.40 -5.83 3.68 held", "N -1.29 -4.17 3.64 held", "Al -0.20 -2.92 4.51 held", "N -1.09 -1.24 4.53 held", "Al -4.11 -2.18 6.34", "N -5.00 -0.50 6.33", "Al -3.91 0.73 7.25", "N -4.80 2.41 7.24", "Al -2.75 -1.44 9.07", "N -3.64 0.23 9.09", "Al -2.91 -4.38 9.96", "N -3.83 -2.73 9.90", "O -0.34 -5.85 12.43", "P -1.08 -4.54 12.39", "O -2.47 -4.69 11.64", "O -0.24 -3.44 11.62", "C -1.48 -3.79 13.98", "C -0.31 -2.98 14.56", "C -0.76 -2.28 15.82", "F -1.80 -1.40 15.54", "F -1.25 -3.19 16.74", "C 0.37 -1.45 16.51", "F 1.48 -2.25 16.63", "F 0.69 -0.41 15.66", "C 0.04 -0.86 17.92", "F -1.04 -0.04 17.80", "F -0.25 -1.87 18.78", "C 1.19 -0.03 18.59", "F 0.72 0.49 19.74", "F 2.25 -0.81 18.87", "F 1.59 0.99 17.79", "H 1.01 -5.46 10.90", "H -2.36 -3.14 13.80", "H -1.80 -4.60 14.66", "H 0.54 -3.64 14.81", "H 0.03 -2.21 13.85", "H -1.12 -0.95 10.89"]}, "run_times": ["rev-vdW-DF2 relaxation of a molecule in VASP, with the learned potential PET-MAD-S choosing the steps, 4 runs (25 atoms): 534 to 1,368 s each on 32 vCPUs (AMD EPYC, Intel Xeon).", "single points of a molecule in VASP, in rev-vdW-DF2, optB88-vdW, BEEF-vdW (25 atoms): 725 s on 32 vCPUs (AMD EPYC).", "single points of a molecule in VASP, in r²SCAN+rVV10 (25 atoms): 370 s on 32 vCPUs (AMD EPYC).", "search over packings with the learned potential PET-MAD-S and D3, 20 runs (45 to 73 atoms): 270 to 547 s each on 16 vCPUs (AMD EPYC, Intel Xeon).", "rev-vdW-DF2 relaxation in VASP, with the learned potential PET-MAD-S choosing the steps, 12 runs (57 to 130 atoms): 238 to 2,450 s each on 32 vCPUs (AMD EPYC, Intel Xeon).", "rev-vdW-DF2 relaxation in VASP, with the learned potential PET-MAD-S choosing the steps, 5 runs (32 to 48 atoms): 236 to 612 s each on 16 vCPUs (AMD EPYC, Intel Xeon).", "single points in VASP, in rev-vdW-DF2, optB88-vdW, BEEF-vdW, 4 runs (57 to 130 atoms): 310 to 1,220 s each on 32 vCPUs (AMD EPYC).", "single points in VASP, in r²SCAN+rVV10, 6 runs (32 to 130 atoms): 361 to 2,138 s each on 32 vCPUs (AMD EPYC, Intel Xeon).", "single points in VASP, in rev-vdW-DF2, with spin, 3 runs (57 to 130 atoms): 191 to 804 s each on 32 vCPUs (AMD EPYC).", "single points in VASP, in rev-vdW-DF2, optB88-vdW, BEEF-vdW, 2 runs (32 to 48 atoms): 265 to 674 s each on 16 vCPUs (AMD EPYC).", "search over packings with the learned potential PET-MAD-S and D3, 10 runs (106 to 130 atoms): 681 to 1,405 s each on 32 vCPUs (AMD EPYC, Intel Xeon)."]}